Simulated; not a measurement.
{"formula": "Mn3Ga2Cr12Se24", "space_group": "I-4m2", "property": "effective masses", "method": {"name": "r²SCAN without spin–orbit coupling or phonons, as the bare bands' conductivity masses, averaged over each edge's carriers at 300 K", "program": "The DFT code and BoltzTraP2 26.3.1", "known_error": "We have no test on magnets or on bands as narrow as its holes', whose masses depend strongly on the functional, and whose real carriers often hop as small polarons."}, "notes": ["A carrier's mass is the harmonic mean over directions.", "The distance to the next band is the least at one k-point, among the states within 0.1 eV of the edge.", "A density-of-states mass is that of one band with both spins which would hold as many carriers.", "The moments are held in their order, which a real crystal may have lost at 300 K. Another order, even of nearly the same energy, can halve or double a heavy mass.", "The calculated cell is nearly 3 copies of a smaller one. That folds the bands, so the next band can be the same one, brought from another wavevector.", "The remaining notes are on the crystal's structure and ground state.", "r²SCAN can choose the wrong magnetic order, or give one to a crystal that really has none."], "caution": "Some of these results are doubtful; see the notes after them.", "values": {"electron_mass_mₑ": 0.54, "electron_masses_by_direction_mₑ": {"in the ab plane": 0.39, "along c": 2.6}, "electron_density_of_states_mass_mₑ": 0.38, "effective_density_of_conduction_states_at_300_K_per_cm3": 5.8e+18, "distance_to_the_next_conduction_band_of_its_spin_eV": 0.6, "distance_to_the_conduction_bottom_of_the_other_spin_eV": 0.13, "hole_mass_mₑ": 3.3, "hole_masses_by_direction_mₑ": {"in the ab plane": 3.5, "along c": 3.0}, "hole_density_of_states_mass_mₑ": 2.6, "effective_density_of_valence_states_at_300_K_per_cm3": 1e+20, "distance_to_the_next_valence_band_of_its_spin_eV": 0.0, "distance_to_the_valence_top_of_the_other_spin_eV": 0.47}, "structure": {"cell": {"a": 7.489, "c": 31.746}, "sites": [["Mn", "2a", 0, 0, 0], ["Mn", "4f", 0, 0.5, 0.0835], ["Ga", "4e", 0, 0, 0.3305], ["Cr", "8i", 0.2362, 0, 0.7923], ["Cr", "8i", 0.2476, 0, 0.128], ["Cr", "8i", 0.2489, 0, 0.4576], ["Se", "8i", 0.2279, 0, 0.8713], ["Se", "8i", 0.2302, 0, 0.5377], ["Se", "8i", 0.2325, 0, 0.2062], ["Se", "8i", 0.2655, 0, 0.3764], ["Se", "8i", 0.2698, 0, 0.7116], ["Se", "8i", 0.2716, 0, 0.0466]], "relaxed_in": "r²SCAN", "starting_structure": "a guess, made by putting other elements into another crystal's structure, and relaxing or resizing it with learned potentials"}, "ground_state": {"method": "r²SCAN", "program": "dft", "energy_above_hull_meV_per_atom": 1, "magnetic_order": "ferromagnetic", "kind_of_order_is_decided_in_this_method": false}, "notes_on_the_results": {"notes": ["The gap of these bands, 0.53 eV, is well under HSE06's, 0.98, but HSE06 can overstate the gaps of such compounds, so either may be the nearer.", "The real crystal may be a metal, without these band edges.", "The remaining notes are on the crystal's structure and ground state.", "The magnetic order is undecided, since the lowest states are too close to rank with confidence.", "The gap depends on the order: in r²SCAN and on the same k-points, another state, with opposed spins and no net moment, has a gap that is 0.25 eV wider.", "Without a U, the gap in r²SCAN of a compound with moments on an open d shell can be several times too narrow."]}, "run_times": {"this_property": ["r²SCAN single point with band energies, 8 runs (41 atoms, 64 k-points, spin-polarised): from 86 s (bands at 12 k-points) to 14 min (bands at 160 k-points) on 16 vCPUs, summing to 70 min.", "BoltzTraP2, band interpolation and Boltzmann transport (41 atoms, 19 bands, 231 irreducible k-points): 6 s on 4 vCPUs (AMD EPYC).", "Together these used 19 vCPU-hours."]}}